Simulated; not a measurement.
{"series": "Reactions of Ni(tmeda)Cl2 in the gas: abstraction at Ni–Cl", "what_changes": "the other molecule", "about": "These values are gathered from the members' own records, and the series may have further members that aren't given here. A pair of members is compared in the methods that have both. The methods disagree on it if two put it in opposite orders, each by more than any stated margin, and it's otherwise too close to tell if one is within that margin. Signs are counted likewise. A percentage is null where the mean size is within the margin. Agreement between methods doesn't show that they're right.", "quantities": [{"quantity": "the reaction's enthalpy at 298 K, in kJ/mol", "methods_and_checks": ["Single points in def2-TZVPD in PySCF, on ωB97X-D3(BJ) structures (or in a few cases ωB97X-V's) that the learned potential OrbMol-v2 proposed, with harmonic thermal terms. Each is one reaction of free molecules in the gas, which was listed by rule, and the pair may react faster in another way. Against measurements on small molecules, ωB97M-V missed three of our five marks. Its reaction enthalpies are off by 7 kJ/mol on average (8%) in 27 cases with no transition metal, which passed, and by 20 (24%) in 14 with one, which missed. Its 16 rates of abstraction are off threefold on average, which passed. Its 12 other rates are off twentyfold, and their changes between like cases by 106%, which missed. The worst are its only two of transition metals: Ti(NMe2)4 with NH3 is ten million times too slow, for no known reason, and Fe(CO)4 with H2, which changes spin, 20,000 times too fast. Its 20 activation energies are off by 7 kJ/mol (42%), which missed. In that order CCSD(T), which lacks that Ti case, is off by 6%, 16%, elevenfold, eightfold and 21%. Four more cases have no calculated rate. Nearly all the rates are of silanes and germanes, and none is of Mo, W, Ru, Rh or Ir, nor of an exchange between centres, a silylation, an addition to an oxo or a transfer of O."], "members": [{"member": "Ni(tmeda)Cl2 + CH3 → Ni(tmeda)Cl + CH3Cl (tmeda is tetramethylethylenediamine, C6H16N2) (Ni(tmeda)Cl2 as a triplet)", "note": "Its own record has doubts.", "ωB97M-V": -3.6, "PW6B95-D3(BJ)": -8.7, "PBE0-D3(BJ)": 1.9, "r²SCAN-D4": 29.8}, {"member": "Ni(tmeda)Cl2 + H → Ni(tmeda)Cl + HCl (tmeda is tetramethylethylenediamine, C6H16N2) (Ni(tmeda)Cl2 as a triplet)", "note": "Its own record has doubts.", "ωB97M-V": -79.9, "PW6B95-D3(BJ)": -82.7, "PBE0-D3(BJ)": -70.2, "r²SCAN-D4": -61.3}, {"member": "Ni(tmeda)Cl2 + SiCl3 → Ni(tmeda)Cl + SiCl4 (tmeda is tetramethylethylenediamine, C6H16N2) (Ni(tmeda)Cl2 as a triplet)", "note": "Its own record has doubts.", "ωB97M-V": -112.9, "PW6B95-D3(BJ)": -104.0, "PBE0-D3(BJ)": -93.7, "r²SCAN-D4": -78.3}, {"member": "Ni(tmeda)Cl2 + SiH3 → Ni(tmeda)Cl + SiH3Cl (tmeda is tetramethylethylenediamine, C6H16N2) (Ni(tmeda)Cl2 as a triplet)", "note": "Its own record has doubts.", "ωB97M-V": -110.3, "PW6B95-D3(BJ)": -108.6, "PBE0-D3(BJ)": -94.3, "r²SCAN-D4": -78.6}], "agreement": {"margin": 4.0, "all methods": {"on_each_member's_sign": {"agree": 3, "disagree": 1}, "on_each_pair's_order": {"agree": 5, "disagree": 0, "too_close_to_tell": 1}}, "PW6B95-D3(BJ) against ωB97M-V": {"on_each_member's_sign": {"agree": 3, "disagree": 0, "too_close_to_tell": 1}, "on_each_pair's_order": {"agree": 5, "disagree": 0, "too_close_to_tell": 1}, "mean_difference": 0.675, "mean_absolute_difference_as_percent_of_the_mean_size": 6.0, "mean_absolute_difference_in_changes_between_members_as_percent_of_their_mean_size": 13.0}, "PBE0-D3(BJ) against ωB97M-V": {"on_each_member's_sign": {"agree": 3, "disagree": 0, "too_close_to_tell": 1}, "on_each_pair's_order": {"agree": 5, "disagree": 0, "too_close_to_tell": 1}, "mean_difference": 12.6, "mean_absolute_difference_as_percent_of_the_mean_size": 16.4, "mean_absolute_difference_in_changes_between_members_as_percent_of_their_mean_size": 13.2}, "r²SCAN-D4 against ωB97M-V": {"on_each_member's_sign": {"agree": 3, "disagree": 0, "too_close_to_tell": 1}, "on_each_pair's_order": {"agree": 5, "disagree": 0, "too_close_to_tell": 1}, "mean_difference": 29.6, "mean_absolute_difference_as_percent_of_the_mean_size": 38.6, "mean_absolute_difference_in_changes_between_members_as_percent_of_their_mean_size": 13.9}}}, {"quantity": "the enthalpy of the fastest path's highest saddle over the free reactants at 298 K, in kJ/mol", "methods_and_checks": ["Single points in def2-TZVPD in PySCF, on ωB97X-D3(BJ) structures (or in a few cases ωB97X-V's) that the learned potential OrbMol-v2 proposed, with harmonic thermal terms. Each is one reaction of free molecules in the gas, which was listed by rule, and the pair may react faster in another way. Against measurements on small molecules, ωB97M-V missed three of our five marks. Its reaction enthalpies are off by 7 kJ/mol on average (8%) in 27 cases with no transition metal, which passed, and by 20 (24%) in 14 with one, which missed. Its 16 rates of abstraction are off threefold on average, which passed. Its 12 other rates are off twentyfold, and their changes between like cases by 106%, which missed. The worst are its only two of transition metals: Ti(NMe2)4 with NH3 is ten million times too slow, for no known reason, and Fe(CO)4 with H2, which changes spin, 20,000 times too fast. Its 20 activation energies are off by 7 kJ/mol (42%), which missed. In that order CCSD(T), which lacks that Ti case, is off by 6%, 16%, elevenfold, eightfold and 21%. Four more cases have no calculated rate. Nearly all the rates are of silanes and germanes, and none is of Mo, W, Ru, Rh or Ir, nor of an exchange between centres, a silylation, an addition to an oxo or a transfer of O."], "members": [{"member": "Ni(tmeda)Cl2 + CH3 → Ni(tmeda)Cl + CH3Cl (tmeda is tetramethylethylenediamine, C6H16N2) (Ni(tmeda)Cl2 as a triplet)", "note": "Its own record has doubts.", "ωB97M-V": 66.8, "PW6B95-D3(BJ)": 53.9, "PBE0-D3(BJ)": 61.4, "r²SCAN-D4": 58.1}, {"member": "Ni(tmeda)Cl2 + H → Ni(tmeda)Cl + HCl (tmeda is tetramethylethylenediamine, C6H16N2) (Ni(tmeda)Cl2 as a triplet)", "note": "Its own record has doubts.", "ωB97M-V": -76.6, "PW6B95-D3(BJ)": -79.7, "PBE0-D3(BJ)": -75.4, "r²SCAN-D4": -89.6}, {"member": "Ni(tmeda)Cl2 + SiCl3 → Ni(tmeda)Cl + SiCl4 (tmeda is tetramethylethylenediamine, C6H16N2) (Ni(tmeda)Cl2 as a triplet)", "note": "Its own record has doubts.", "ωB97M-V": -107.7, "PW6B95-D3(BJ)": -113.1, "PBE0-D3(BJ)": -93.5, "r²SCAN-D4": -92.6}, {"member": "Ni(tmeda)Cl2 + SiH3 → Ni(tmeda)Cl + SiH3Cl (tmeda is tetramethylethylenediamine, C6H16N2) (Ni(tmeda)Cl2 as a triplet)", "note": "Its own record has doubts.", "ωB97M-V": -107.5, "PW6B95-D3(BJ)": -109.3, "PBE0-D3(BJ)": -97.3, "r²SCAN-D4": -101.1}], "agreement": {"margin": 4.0, "all methods": {"on_each_member's_sign": {"agree": 4, "disagree": 0}, "on_each_pair's_order": {"agree": 4, "disagree": 0, "too_close_to_tell": 2}}, "PW6B95-D3(BJ) against ωB97M-V": {"on_each_member's_sign": {"agree": 4, "disagree": 0}, "on_each_pair's_order": {"agree": 5, "disagree": 0, "too_close_to_tell": 1}, "mean_difference": -5.8, "mean_absolute_difference_as_percent_of_the_mean_size": 6.5, "mean_absolute_difference_in_changes_between_members_as_percent_of_their_mean_size": 6.4}, "PBE0-D3(BJ) against ωB97M-V": {"on_each_member's_sign": {"agree": 4, "disagree": 0}, "on_each_pair's_order": {"agree": 5, "disagree": 0, "too_close_to_tell": 1}, "mean_difference": 5.05, "mean_absolute_difference_as_percent_of_the_mean_size": 8.6, "mean_absolute_difference_in_changes_between_members_as_percent_of_their_mean_size": 12.2}, "r²SCAN-D4 against ωB97M-V": {"on_each_member's_sign": {"agree": 4, "disagree": 0}, "on_each_pair's_order": {"agree": 4, "disagree": 0, "too_close_to_tell": 2}, "mean_difference": -0.05, "mean_absolute_difference_as_percent_of_the_mean_size": 12.0, "mean_absolute_difference_in_changes_between_members_as_percent_of_their_mean_size": 17.9}}}]}